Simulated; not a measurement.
{"material": "Cmcm LaRh(010) on P-3m1 La₂O₃(0001)", "family": "metals on semiconductors and insulators", "design": {"substrate": "La2O3", "film": "LaRh", "fit": 1}, "method": "One abrupt interface between two stoichiometric slabs in vacuum, at 0 K, with the film strained to the substrate. Indices are on the axes of each space group's standard setting. Each crystal was relaxed beforehand in r²SCAN+rVV10 in VASP. The learned potential PET-MAD ranked its faces and endings, and with D3 chose the arrangement, and but for magnetic metals and some other magnets set the film's thinning and inner displacements and each slab's far face, which DFT holds as they are. r²SCAN+rVV10 in our DFT code (PAW, 480 eV, dipole correction) relaxed up to 6 Å on each side of the interface, and the same atoms of each slab alone, for up to three pairs of endings. The values are those of the pair with the highest work of separation less the cost of its two cuts, which is the potential's less what the bare slabs gain in DFT. Band edges are those of the unstrained bulk crystals in HSE06, plus any spin–orbit shift from r²SCAN in VASP, lined up by the atoms' potentials in each slab's middle, and followed to the interface along any field there.", "check_against_measurements": {"summary": "The barriers were compared with published measurements on 249 pairs, whatever face was measured and with a pair's two barriers related by its measured gap, and were 0.45 eV off for electrons and 0.53 for holes (root mean square), with the largest misses on wide gaps. Their differences between two substrates under one metal beat predicting none, though for electrons only narrowly without the gaps of over 5 eV, but those between two metals on one substrate didn't: they were 0.44 eV off against 0.38, though 70% of those measured at 0.2 eV or more had the right sign. The works were compared with those of 62 pairs, mostly from liquid drops on ceramics or glass and then raised by 28% (the median by which the solid metals' calculated surface energies exceed their liquids' measured surface tensions), and were 0.76 J/m² too high on average, most of all on nitrides, SiC and diamond, and their differences were worse than predicting none (1.04 against 0.54 J/m²). The dipole is unchecked. Where two metals' barriers were calculated to differ by 0.65 eV or more, the measured difference was typically a third of that, so a ranking of metals is the calculation's, and may not hold in real contacts. The 25 electron barriers that were calculated at 0.6 eV or less, with 1.5 eV or more for holes, were 0.5 eV too low on average. About a fifth of the library was added after this comparison: most of its magnets, ordered alloys and semimetals, every crystal of over 24 atoms, and those with Pr, Nd or a noble gas. Eleven electron barriers with those metals, seven of them Cr's, were then 0.77 eV off, or 0.43 without Cr on BN, which was 2.2 eV too low. Three more were stopped unfinished.", "properties": {"electron barrier": {"bar": "missed, with an error in a change of substrate of 0.63 eV, against a bar of 0.40 and 1.31 for predicting no change", "least_change_taken_as_resolved": "0.65 eV"}, "hole barrier": {"bar": "missed, with an error in a change of substrate of 0.80 eV, against a bar of 0.40 and 1.71 for predicting no change", "least_change_taken_as_resolved": "0.8 eV"}}, "failed": {"a barrier's change between two metals on one substrate": "an error of 0.44 eV, against a bar of 0.40 and 0.38 for predicting no change", "work of separation": "an error in a change of 1.04 J/m², against a bar of 0.45 and 0.54 for predicting no change"}}, "known_limit": "Against measurements of liquid metals on crystals with a gap, this method's works of separation did worse than predicting no change. They are those of ideal, clean faces, and can be many times the measured ones, above all on diamond, SiC and nitrides.", "warnings": ["Nothing tests how far the two crystals would react in time, or whether this interface could be grown. Other faces, endings or oxygen contents can give very different values."], "substrate": {"formula": "La2O3", "space_group": "P-3m1", "lattice_lengths_A": [3.924, 3.924, 6.077], "face": "(0001)", "cells_in_the_ending": 1, "outer_planes_before_relaxing": "O, La at 0.7 Å, O at 2.1 Å", "on_the_relaxed_bare_face": "each element's outermost atom lies at a depth of 0.0 Å for O and 0.6 Å for La", "hse06_gap_eV": 5.27, "r2scan_rvv10_gap_without_spin_orbit_coupling_eV": 4.18, "spin_orbit_coupling_included": true, "bare_ionisation_energy_eV": 6.37, "bare_electron_affinity_eV": 1.09}, "film": {"formula": "LaRh", "space_group": "Cmcm", "lattice_lengths_A": [3.966, 11.513, 4.098], "face": "(010)", "cells_in_the_ending": 1, "outer_planes_before_relaxing": "La, Rh at 0.6 Å, Rh at 2.6 Å", "on_the_relaxed_bare_face": "each element's outermost atom lies at a depth of 0.0 Å for La and 0.6 Å for Rh", "note": "The lattice lengths are the unstrained crystal's, and the bare levels the strained film's.", "bare_work_function_eV": 2.82}, "fit": "5 cells of LaRh(010) on 6 of La₂O₃(0001), with [100] along [11-20], in 80.0 Å² and 130 atoms; the film is strained by −0.5% and −1.1% in the plane and +1.4% along its normal", "values": {"electron_barrier_eV": 1.45, "hole_barrier_eV": 3.82, "work_of_separation_J_per_m2": 0.88, "shortest_distance_across_A": 2.5, "interface_dipole_eV": 0.27}, "standard_errors": {}, "definitions": {"electron_barrier_eV": "The substrate's conduction edge less the Fermi level.", "hole_barrier_eV": "The Fermi level less the substrate's valence edge.", "work_of_separation_J_per_m2": "The energy to part the interface into two relaxed slabs, with the film still strained.", "shortest_distance_across_A": "The shortest distance between an atom of the substrate and one of the film.", "interface_dipole_eV": "How far joining raises the film's levels against the substrate's, from where a common vacuum level puts them."}, "search": ["the learned potential PET-MAD, with D3's dispersion, relaxed 32 placings, and has a work of separation of 1.13 J/m² for this one", "La₂O₃ ends, before relaxing and in one cell of its face, in O, La at 0.7 Å, O at 2.1 Å", "LaRh ends, before relaxing and in one cell of its face, in La, Rh at 0.6 Å, Rh at 2.6 Å"], "other_endings": [], "bonding": "shortest distance across 2.50 Å (La–O, the film's atom first); contacts within 1.17 times their covalent radii and 0.7 Å of both atoms' shortest: La–O 6.2 per nm² at 2.50–2.58 Å, Rh–La 5.0 per nm² at 3.73–3.99 Å", "structure": {"cell_A": [[3.924, 0.0, 0.0], [0.0, 20.39, 0.0], [0.0, 0.0, 40.96]], "symbols": "O La O La O O La O La O O La O La O O La O La O O La O La O O La O La O O La O La O O La O La O O La O La O O La O La O O La O La O O La O La O O La O La O O La O La O O La O La O O La O La O O La O La O O La O La O La Rh Rh La La Rh Rh La La Rh Rh La La Rh Rh La La Rh Rh La La Rh Rh La La Rh Rh La La Rh Rh La La Rh Rh La La Rh Rh La", "substrate_atoms": 90, "positions_from_the_learned_potential_A": [[3.92, 2.26, 6.57], [1.96, 1.13, 7.2], [0.0, 0.01, 8.73], [3.92, 2.26, 10.23], [1.96, 1.13, 10.9], [-0.0, 2.27, 12.66], [1.96, 1.13, 13.32], [0.0, 0.0, 14.81], [-0.0, 2.27, 16.3], [1.96, 1.13, 16.96], [3.92, 2.24, 18.79], [1.96, 1.12, 19.41], [3.71, 0.18, 21.15], [3.7, 2.45, 22.47], [1.75, 1.32, 23.26], [1.96, 5.66, 6.57], [3.92, 4.53, 7.2], [1.96, 3.4, 8.73], [1.96, 5.66, 10.23], [0.0, 4.53, 10.9], [1.96, 5.66, 12.66], [3.92, 4.53, 13.32], [1.96, 3.4, 14.81], [1.96, 5.66, 16.3], [3.92, 4.53, 16.96], [1.98, 5.64, 18.71], [0.02, 4.52, 19.35], [2.03, 3.5, 21.01], [2.08, 5.76, 22.28], [0.12, 4.78, 23.22], [3.92, 9.06, 6.57], [1.96, 7.92, 7.2], [0.0, 6.8, 8.73], [3.92, 9.06, 10.23], [1.96, 7.93, 10.9], [-0.0, 9.06, 12.66], [1.96, 7.93, 13.32], [-0.0, 6.8, 14.81], [-0.0, 9.06, 16.3], [1.96, 7.93, 16.96], [0.01, 9.08, 18.91], [1.97, 7.86, 19.31], [0.01, 6.69, 20.77], [0.0, 9.04, 21.94], [1.95, 8.03, 22.64], [1.96, 12.46, 6.57], [3.92, 11.32, 7.2], [1.96, 10.2, 8.73], [1.96, 12.46, 10.23], [0.0, 11.33, 10.9], [1.96, 12.46, 12.66], [-0.0, 11.33, 13.32], [1.96, 10.2, 14.81], [1.96, 12.46, 16.3], [-0.0, 11.33, 16.96], [1.93, 12.52, 18.71], [3.89, 11.44, 19.36], [2.05, 10.45, 20.92], [2.15, 12.24, 22.58], [0.2, 10.96, 23.26], [3.92, 15.86, 6.57], [1.96, 14.72, 7.2], [0.0, 13.6, 8.73], [3.92, 15.86, 10.23], [1.96, 14.73, 10.9], [-0.0, 15.86, 12.66], [1.96, 14.73, 13.32], [-0.0, 13.59, 14.81], [-0.0, 15.86, 16.3], [1.96, 14.73, 16.96], [0.01, 15.86, 18.77], [1.98, 14.75, 19.42], [3.62, 13.55, 21.08], [3.56, 15.75, 22.6], [1.61, 14.51, 23.28], [1.96, 19.25, 6.57], [3.92, 18.12, 7.2], [1.96, 17.0, 8.73], [1.96, 19.26, 10.23], [0.0, 18.13, 10.9], [1.96, 19.26, 12.66], [3.92, 18.12, 13.32], [1.96, 16.99, 14.81], [1.96, 19.26, 16.3], [3.92, 18.12, 16.96], [1.95, 19.24, 18.84], [3.9, 18.08, 19.45], [2.16, 16.9, 21.01], [2.22, 19.39, 22.64], [0.23, 18.09, 23.19], [2.78, 15.81, 34.39], [0.81, 13.77, 33.81], [0.82, 15.81, 31.78], [2.78, 13.77, 31.26], [0.85, 15.83, 28.8], [2.81, 13.84, 28.25], [3.03, 15.88, 26.27], [0.98, 13.95, 25.63], [2.78, 11.73, 34.39], [0.81, 9.69, 33.81], [0.82, 11.73, 31.78], [2.78, 9.7, 31.26], [0.79, 11.75, 28.71], [2.76, 9.71, 28.08], [2.56, 11.85, 26.26], [0.68, 9.88, 25.49], [2.78, 7.66, 34.39], [0.81, 5.61, 33.81], [0.82, 7.65, 31.78], [2.78, 5.62, 31.26], [0.78, 7.68, 28.6], [2.69, 5.62, 28.19], [2.77, 7.61, 26.14], [0.55, 5.5, 25.58], [2.78, 3.58, 34.39], [0.81, 1.53, 33.81], [0.82, 3.58, 31.78], [2.78, 1.54, 31.26], [0.82, 3.57, 28.74], [2.86, 1.42, 28.26], [2.8, 3.47, 26.35], [1.1, 1.41, 25.65], [2.78, 19.89, 34.39], [0.81, 17.85, 33.81], [0.82, 19.89, 31.78], [2.78, 17.85, 31.26], [0.84, 19.86, 28.8], [2.77, 17.85, 28.28], [2.73, 19.77, 26.22], [0.75, 17.87, 25.6]], "relaxed_positions_A": [[3.92, 2.26, 6.57], [1.96, 1.13, 7.2], [0.0, 0.01, 8.73], [3.92, 2.26, 10.23], [1.96, 1.13, 10.9], [0.0, 2.27, 12.66], [1.96, 1.13, 13.32], [0.0, 0.0, 14.81], [0.0, 2.27, 16.3], [1.96, 1.13, 16.96], [3.92, 2.2, 18.77], [1.96, 1.11, 19.45], [3.74, 0.04, 21.05], [3.68, 2.49, 22.55], [1.71, 1.3, 23.19], [1.96, 5.66, 6.57], [3.92, 4.53, 7.2], [1.96, 3.4, 8.73], [1.96, 5.66, 10.23], [0.0, 4.53, 10.9], [1.96, 5.66, 12.66], [3.92, 4.53, 13.32], [1.96, 3.4, 14.81], [1.96, 5.66, 16.3], [3.92, 4.53, 16.96], [1.98, 5.62, 18.66], [0.03, 4.51, 19.36], [2.06, 3.48, 20.98], [2.09, 5.73, 22.26], [0.15, 4.76, 23.15], [3.92, 9.06, 6.57], [1.96, 7.92, 7.2], [0.0, 6.8, 8.73], [3.92, 9.06, 10.23], [1.96, 7.93, 10.9], [0.0, 9.06, 12.66], [1.96, 7.93, 13.32], [0.0, 6.8, 14.81], [0.0, 9.06, 16.3], [1.96, 7.93, 16.96], [0.01, 9.08, 18.9], [1.97, 7.83, 19.39], [-0.0, 6.54, 20.67], [-0.03, 9.12, 22.06], [1.93, 7.99, 22.03], [1.96, 12.46, 6.57], [3.92, 11.32, 7.2], [1.96, 10.2, 8.73], [1.96, 12.46, 10.23], [0.0, 11.33, 10.9], [1.96, 12.46, 12.66], [0.0, 11.33, 13.32], [1.96, 10.2, 14.81], [1.96, 12.46, 16.3], [0.0, 11.33, 16.96], [1.95, 12.54, 18.69], [3.91, 11.44, 19.4], [2.07, 10.59, 20.93], [2.18, 12.32, 22.61], [0.23, 11.08, 23.26], [3.92, 15.86, 6.57], [1.96, 14.72, 7.2], [0.0, 13.6, 8.73], [3.92, 15.86, 10.23], [1.96, 14.73, 10.9], [0.0, 15.86, 12.66], [1.96, 14.73, 13.32], [0.0, 13.59, 14.81], [0.0, 15.86, 16.3], [1.96, 14.73, 16.96], [-0.0, 15.87, 18.77], [1.96, 14.75, 19.45], [3.66, 13.59, 21.01], [3.54, 15.81, 22.62], [1.57, 14.57, 23.25], [1.96, 19.25, 6.57], [3.92, 18.12, 7.2], [1.96, 17.0, 8.73], [1.96, 19.26, 10.23], [0.0, 18.13, 10.9], [1.96, 19.26, 12.66], [3.92, 18.12, 13.32], [1.96, 16.99, 14.81], [1.96, 19.26, 16.3], [3.92, 18.12, 16.96], [1.95, 19.25, 18.8], [3.91, 18.1, 19.48], [2.14, 16.95, 20.98], [2.2, 19.4, 22.63], [0.24, 18.1, 23.2], [2.78, 15.91, 34.57], [0.81, 13.86, 33.99], [0.82, 15.9, 31.96], [2.78, 13.87, 31.43], [0.86, 15.92, 28.91], [2.82, 13.92, 28.3], [3.01, 15.95, 26.32], [0.98, 14.01, 25.66], [2.78, 11.83, 34.57], [0.81, 9.79, 33.99], [0.82, 11.83, 31.96], [2.78, 9.79, 31.43], [0.78, 11.83, 28.84], [2.73, 9.79, 28.12], [2.55, 11.96, 26.31], [0.64, 9.98, 25.56], [2.78, 7.75, 34.57], [0.81, 5.71, 33.99], [0.82, 7.75, 31.96], [2.78, 5.71, 31.43], [0.78, 7.75, 28.66], [2.68, 5.73, 28.12], [2.69, 7.78, 25.98], [0.52, 5.57, 25.54], [2.78, 3.67, 34.57], [0.81, 1.63, 33.99], [0.82, 3.67, 31.96], [2.78, 1.63, 31.43], [0.83, 3.68, 28.82], [2.88, 1.58, 28.3], [2.85, 3.55, 26.31], [1.15, 1.48, 25.66], [2.78, 19.99, 34.57], [0.81, 17.94, 33.99], [0.82, 19.98, 31.96], [2.78, 17.95, 31.43], [0.83, 19.97, 28.9], [2.77, 17.94, 28.31], [2.77, 19.9, 26.3], [0.73, 17.93, 25.64]], "largest_force_eV_per_A": 0.093}, "run_times": ["structure search with the learned potential PET-MAD and D3 (130 atoms): 147 s on 16 vCPUs (Intel Xeon).", "r²SCAN+rVV10 potentials and edges of a bulk crystal in our DFT code (5 atoms): 6 s on 16 vCPUs (AMD EPYC).", "HSE06 band edges of a bulk crystal in our DFT code (5 atoms): 7 s on 16 vCPUs (AMD EPYC).", "r²SCAN+rVV10 relaxation of a slab in our DFT code, 3 runs (40 to 130 atoms): 68 to 2,899 s each on 16 vCPUs (AMD EPYC, Intel Xeon).", "r²SCAN+rVV10 single point of a slab in our DFT code, 3 runs (40 to 130 atoms): 39 to 710 s each on 16 vCPUs (AMD EPYC, Intel Xeon)."]}